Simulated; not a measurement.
{"series": "Local modes of an interstitial atom in rhombohedral LaAlO₃", "what_changes": "the atom, with its charge", "about": "These values are gathered from the members' own records, and the series may have further members that aren't given here. A pair of members is compared in the methods that have both. The methods disagree on it if two put it in opposite orders, each by more than any stated margin, and it's otherwise too close to tell if one is within that margin. Signs are counted likewise. A percentage is null where the mean size is within the margin. Agreement between methods doesn't show that they're right.", "quantities": [{"quantity": "the harmonic wavenumber of the highest local vibrational mode of the defect's light atoms and their neighbours, in cm⁻¹", "methods_and_checks": ["Plane-wave PAW DFT in VASP, by finite displacements, in cells of 64 to 224 sites. Each method relaxes the defect itself, on one fixed lattice. A mode counts as local only outside the host's phonon bands, so a defect with none may still vibrate faster than one whose mode lies in a gap between them. Another method's value is for the mode that is highest in r²SCAN, though it may not be that method's own highest. It's r²SCAN's value times their ratio, which may be from a smaller cell or fewer k-points. A small v is a vacancy. For modes of H, r²SCAN passed a check against 43 measured lines, mostly stretches, in Si, Ge, III–V and II–VI compounds and oxides. Taking the anharmonic fundamental where one is given, it was 3.3% off on average and 12% at worst, and its changes between defects in one host were 15% off, with the right sign in all 61 that were over 3%. Ten of those stretches have only a harmonic value, which was 5% too high on average. With the same anharmonic shifts, HSE06 was about 4% off (mostly too high), PBEsol 6% (mostly too low) and RPBE 3%."], "members": [{"member": "H_i(+1)", "note": "In r²SCAN it lies 329% above the host's phonon bands. The light atom with the largest share is H (94%), which is nearest to O at 0.98 Å and La at 2.37 Å.", "r²SCAN": 3289.0, "HSE06": 3418.0, "PBEsol": 3008.0, "RPBE": 3214.0}, {"member": "H_i(-1)", "note": "In r²SCAN it lies 168% above the host's phonon bands. The light atom with the largest share is H (99%), which is nearest to La at 1.94 Å and La at 1.94 Å.", "r²SCAN": 2053.0, "HSE06": 2063.0, "PBEsol": 1992.0, "RPBE": 2023.0}], "agreement": {"margin": 10.0, "all methods": {"on_each_member's_sign": {"agree": 2, "disagree": 0}, "on_each_pair's_order": {"agree": 1, "disagree": 0}}, "HSE06 against r²SCAN": {"on_each_member's_sign": {"agree": 2, "disagree": 0}, "on_each_pair's_order": {"agree": 1, "disagree": 0}, "mean_difference": 69.5, "mean_absolute_difference_as_percent_of_the_mean_size": 2.6, "mean_absolute_difference_in_changes_between_members_as_percent_of_their_mean_size": 9.6}, "PBEsol against r²SCAN": {"on_each_member's_sign": {"agree": 2, "disagree": 0}, "on_each_pair's_order": {"agree": 1, "disagree": 0}, "mean_difference": -171.0, "mean_absolute_difference_as_percent_of_the_mean_size": 6.4, "mean_absolute_difference_in_changes_between_members_as_percent_of_their_mean_size": 17.8}, "RPBE against r²SCAN": {"on_each_member's_sign": {"agree": 2, "disagree": 0}, "on_each_pair's_order": {"agree": 1, "disagree": 0}, "mean_difference": -52.5, "mean_absolute_difference_as_percent_of_the_mean_size": 2.0, "mean_absolute_difference_in_changes_between_members_as_percent_of_their_mean_size": 3.6}}}]}